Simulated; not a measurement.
{"formula": "Ti5TaO12", "space_group": "C2/m", "property": "magnetic ground state among collinear orders", "method": {"name": "r²SCAN", "program": "dft", "known_error": "On oxides and halides that come out as metals without a U in our tests, it told rightly whether a magnet has a net moment or is an antiferromagnet in 25 of 44, and gave moments to 32 of 38 that have no magnetic order. Its competing phases and elements may have used one too. Put on one zero, their energies agreed within 0.13 meV per atom in nine of ten, but about one magnetic run in fifty ended in another state."}, "notes": ["The moments are spins alone, and a site's is that within a sphere whose radius is about 0.4 of its atom's shortest bond.", "A label such as Ti1 counts that element's sites, in the structure's order.", "The values with spin–orbit coupling rest on a further run, with no atom moved and the spins started along c. All the others leave it out.", "The polarisation is averaged over about 0.1 eV.", "Without a U, r²SCAN can turn an insulating oxide or halide with moments into a metal.", "r²SCAN can give a metal moments that are too large, or that the real one lacks, and can choose the wrong order."], "caution": "Some of these results are doubtful; see the notes after them.", "values": {"magnetic_order": "ferromagnetic", "kind_of_order_is_decided_in_this_method": false, "net_moment_μB_per_formula_unit": 1.0, "magnetisation_T": 0.061, "site_moments_μB": {"Ti1": 0.15, "Ti2": 0.12, "Ti3": 0.18}, "spin_polarisation_at_fermi_level_percent": 91, "with_spin_orbit": {"sizes_of_spin_moments_μB": {"Ti": 0.15}, "net_spin_moment_μB_per_formula_unit": 0.98}, "without_it_on_the_same_k_points": {"sizes_of_spin_moments_μB": {"Ti": 0.15}, "net_spin_moment_μB_per_formula_unit": 0.99}, "list_of_orders": [{"order": "parallel spins", "energy_meV_per_magnetic_atom": 0}, {"order": "spins opposed in all of the Ti3–Ti3 pairs at 5.56 Å (0.2 μB on only 2/3 of the Ti)", "energy_meV_per_magnetic_atom": 3.0}, {"order": "no moments", "energy_meV_per_magnetic_atom": 5.7}]}, "structure": {"cell": {"a": 8.843, "b": 6.575, "c": 7.187, "beta": 113.16}, "sites": [["Ti", "2a", 0, 0, 0], ["Ti", "4i", 0.3381, 0, 0.3262], ["Ti", "4i", 0.34, 0, 0.8384], ["Ta", "2c", 0, 0, 0.5], ["O", "4g", 0, 0.3031, 0], ["O", "4i", 0.1023, 0, 0.2972], ["O", "4i", 0.2315, 0, 0.0356], ["O", "4i", 0.4338, 0, 0.6291], ["O", "8j", 0.1666, 0.1972, 0.6673]], "relaxed_in": "r²SCAN", "starting_structure": "a guess, made by putting other elements into another crystal's structure, and relaxing or resizing it with learned potentials"}, "ground_state": {"method": "r²SCAN", "program": "dft", "energy_above_hull_meV_per_atom": 6}, "notes_on_the_results": {"notes": ["By their coarse meshes of k-points, the list's energies can be several meV off.", "The magnetic order is undecided, since the lowest states are too close to rank with confidence. One of them has opposed spins and no net moment, and the values are for another.", "No state is clearly lower than this one, of those found from 11 collinear starts. The list's distances and energies, per Ti, are from rougher runs with fewer k-points, on the structure relaxed from parallel spins. With the two compared states relaxed and with the full k-points, the best other state lies 2.0 meV per Ti higher. One rougher run, whose opposed spins are slight within the atomic spheres, ended 3.2 meV per Ti above parallel spins, and isn't counted among the other states.", "The ground state's Fermi level lies about 0.3 eV above a gap of about 2.3 eV, with 1 electron between them for every 18 atoms. The minority spin has a gap of 2.69 eV, with the Fermi level within 0.05 eV of its upper edge."]}}